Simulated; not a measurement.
{"formula": "CmTiO4", "space_group": "P2/c", "property": "plasma frequency and Fermi velocity", "method": {"name": "r²SCAN", "program": "The DFT code and BoltzTraP2 26.3.1", "known_error": "In our tests on 28 metals, its plasma frequencies missed the measured ones by 13% in the median and were mostly too high, most of all in the magnets Fe and FeSn, at 1.7 and 2.6 times the measured."}, "notes": ["BoltzTraP2 interpolated the bands from 1098 irreducible k-points. The sums over the Fermi surface are at 300 K, without spin–orbit coupling. The plasma frequency is Drude's, unscreened. All electrons are taken to have one mean free path λ, which isn't calculated. Correlations that make electrons heavier are left out.", "In reality an actinide's 5f bands are much changed by spin–orbit coupling and by correlation, which are left out, so these figures are only a rough guide wherever those bands reach the Fermi level.", "These are the figures of the magnetic order that is given, and can change much with that order.", "The remaining notes are on the crystal's structure and ground state.", "Nearly all the compounds of Cm from which the hull is built are copies of like elements' compounds, so a missing competing phase is likelier than usual.", "A partly filled 5f shell has several states in r²SCAN, and a calculation can end in one that is up to 0.1 eV per atom above the lowest, with another gap and another ranking of the magnetic orders.", "The ground state's moments on curium are the spins alone, without the orbital moments that spin–orbit coupling brings. The real moments on curium, and their order, may be quite different, or they may vanish.", "Without a U, r²SCAN can turn an insulating oxide or halide with moments into a metal.", "r²SCAN can choose the wrong magnetic order in a metal."], "structure": {"cell": {"a": 5.062, "b": 5.459, "c": 5.286, "beta": 98.18}, "sites": [["Cm", "2e", 0, 0.2225, 0.25], ["Ti", "2f", 0.5, 0.6684, 0.25], ["O", "4g", 0.248, 0.0952, 0.6131], ["O", "4g", 0.2734, 0.4339, 1.0038]], "relaxed_in": "r²SCAN", "starting_structure": "a guess, made by putting other elements into another crystal's structure, with its cell estimated from like compounds, by learned potentials and a fit to DFT's volumes"}, "values": {"plasma_frequency_eV": 1.15, "rms_fermi_velocity_1e5_m_per_s": 1.42, "resistivity_times_mean_free_path_1e-16_ohm_m2": 56.6, "lowest_plasma_frequency_eV": 0.96, "highest_plasma_frequency_eV": 1.3, "resistivity_times_mean_free_path_along_best_axis_1e-16_ohm_m2": 45.9, "resistivity_times_mean_free_path_along_worst_axis_1e-16_ohm_m2": 78.5, "spin_polarisation_of_current_percent": 100}, "ground_state": {"method": "r²SCAN", "program": "dft", "energy_above_hull_meV_per_atom": 104, "magnetic_order": "ferromagnetic"}, "notes_on_the_results": {"notes": ["The plasma frequency is 1.30 eV at 9° from [101], 1.15 at 7° from [10−1] and 0.96 along b, with a root mean square of 1.15.", "The resistivity times λ is 45.9 × 10⁻¹⁶ Ω m² at 3° from [101], 54.2 at 6° from [10−1] and 78.5 along b, with a harmonic mean of 56.6.", "The mean plasma frequency is 1.15 eV for the majority spin and 0.00 eV for the minority spin, which add in squares. In these sums the two spins have 0.30 and 0.00 states per eV and atom. With one relaxation time, the current's spin polarisation is 100%, in favour of the majority spin.", "The remaining notes are on the crystal's structure and ground state.", "r²SCAN puts the filled 5f levels of curium too high and the empty ones too low, which can close a gap, and then makes its magnetic order unreliable."]}, "run_times": {"this_property": ["r²SCAN single point with band energies, 7 runs (12 atoms, 660 k-points, spin-polarised): from 39 s to 1.9 min (both of those: bands at 366 k-points) on 16 vCPUs, summing to 9.0 min.", "BoltzTraP2, band interpolation and Boltzmann transport, 3 runs (12 atoms): from 3 s (6 bands, 151 irreducible k-points) to 8 s (7 bands, 1,098 irreducible k-points) on 4 vCPUs (Intel Xeon), summing to 15 s.", "Together these used 2.4 vCPU-hours."]}}